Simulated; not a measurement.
{"title": "Diffusion of Ti through TaB₂, as an interstitial", "series": ["Guests in TaB₂, between the sites", "Ti in conducting borides, oxides and phosphides, between the sites"], "method": "Plane-wave PAW DFT in our DFT code, in a neutral periodic cell of the ideal crystal, of fixed size, at 0 K, with no zero-point energy or spin–orbit coupling. The learned potential PET-OMat-S 1.0 proposed starting structures, and gives none of the values. r²SCAN relaxed them with quicker settings: a 2×2×2 k-mesh, a smearing of 0.2 eV, coarser grids, larger cores for a host's late metals, and plane waves that fade out around 390 eV. r²SCAN's energies are single points at those structures, on a 6×6×5 mesh (interpolated from a coarser one) with that cutoff at 390 eV and a search for lower electronic and magnetic states, and are extrapolated from a smearing of 0.1 eV to none. PBEsol, RPBE and optB86b-vdW gave single points on the coarse mesh, with spin only where r²SCAN has moments and with those structures stretched to each one's own lattice, and take r²SCAN's correction for the mesh. HSE06 did likewise at r²SCAN's lattice, for r²SCAN's lowest form and highest saddle alone, though a hybrid on so coarse a mesh is unreliable in a conductor. Tantalum has 13 valence electrons.", "search": "The potential found 33 forms and tried 97 paths between them. r²SCAN then made 34 relaxations, screened the saddles that could matter by single points, and made 18 climbing-image elastic bands, from bent starts. No saddle's vibrations were calculated. The search lets the guest push out a host atom that stays near, but adds no other defect to the ideal crystal. This is diffusion through the perfect lattice, while in a real film grain boundaries are often much faster.", "definitions": "The migration barrier is the highest saddle of the lowest path found on which the guest can travel without end, over the defect's lowest form. The highest saddle over the guest's own element is the solution energy plus the barrier. The guest comes from hexagonal close-packed Ti. A relaxation volume is by how much the defect would swell the crystal at a fixed shape (which the bulk modulus also assumes), and directions are on the conventional cell's three axes.", "known_errors": "Interstitials' barriers in compounds haven't been checked against measurements. In tests, a final mesh 1.6 times as dense moved 9 barriers by 0.01 eV on average (0.4% of their size, and 0.03 eV at most), and 21 vacancies' formation energies by 0.03 eV on average (1.4% of their size, and 0.13 eV at most). Cells of twice the size moved 14 barriers by 0.09 eV on average (3.0% of their size, and 0.39 eV at most), and 12 vacancies' formation energies by 0.07 eV on average (2.3% of their size, and 0.29 eV at most). VASP in our DFT code's place moved 7 barriers by 0.01 eV on average (0.3% of their size, and 0.02 eV at most), and 4 vacancies' formation energies by 0.01 eV on average (0.3% of their size, and 0.02 eV at most). The search can miss a lower path or form. Of 53 routes that a test searched again, twice as hard and with other potentials, 4 ended with a saddle or a resting form over 0.1 eV lower, and 2 with one that much higher, by up to 23% of the barrier. ", "host": {"name": "TaB₂", "structure": "AlB₂ type", "space_group": "P6/mmm (191)", "r²SCAN lattice constants, Å": [3.09, 3.09, 3.304], "r²SCAN bulk modulus, GPa": 315, "supercell": "192 sites, at least 12.36 Å from their images", "formation energy, eV per atom": {"r²SCAN": -0.68, "PBEsol": -0.71, "RPBE": -0.63, "optB86b-vdW": -0.66}, "r²SCAN mean Bader charges, e": {"Ta": 1.53, "B": -0.76}}, "values": {"migration barrier, eV": {"r²SCAN": 1.83, "PBEsol": 1.67, "RPBE": 1.83, "optB86b-vdW": 1.7, "HSE06": 2.02}, "solution energy, eV": {"r²SCAN": 9.26, "PBEsol": 9.32, "RPBE": 8.84, "optB86b-vdW": 8.92}, "highest saddle over the guest's own element, eV": {"r²SCAN": 11.09, "PBEsol": 10.99, "RPBE": 10.67, "optB86b-vdW": 10.62}, "directions": "That barrier is for travel within the (0 0 1) plane or any equivalent.", "migration barrier in all three dimensions, eV": {"r²SCAN": 1.85, "PBEsol": 1.82, "RPBE": 1.92, "optB86b-vdW": 1.83}, "with the guest never resting on a host atom's site": {"lowest such form over the lowest of all, eV": {"r²SCAN": 0.46, "PBEsol": 0.6, "RPBE": 0.44, "optB86b-vdW": 0.54}, "migration barrier from that form, eV": {"r²SCAN": 1.37, "PBEsol": 1.07, "RPBE": 1.48, "optB86b-vdW": 1.15}}, "agreement": "r²SCAN, PBEsol, RPBE and optB86b-vdW put the migration barrier from 1.67 to 1.83 eV, a spread of 9% of r²SCAN's value."}, "rates": {"about": "Each is log₁₀ of a rate in s⁻¹, as ν exp(−E/kT) with that functional's energy. ν is 8.1 THz, the frequency in a sine-shaped well of the limiting hop's r²SCAN height, length and mass. That leaves out the entropy and the number of equivalent hops, which can add two or more decades, and an error of 0.1 eV is 0.75 decades at 400 °C.", "one interstitial's passages over the highest saddle": {"100 °C": {"r²SCAN": -11.8, "PBEsol": -9.6, "RPBE": -11.9, "optB86b-vdW": -10.0}, "400 °C": {"r²SCAN": -0.8, "PBEsol": 0.4, "RPBE": -0.8, "optB86b-vdW": 0.2}, "800 °C": {"r²SCAN": 4.3, "PBEsol": 5.1, "RPBE": 4.3, "optB86b-vdW": 4.9}}}, "the lowest form, in r²SCAN": {"form": "The guest is on a site of B, 0.15 Å from its centre. Empty or shared site: B (1.6 Å from the guest). An atom of B (2.0 Å from the guest) lies off the sites, 1.58 Å from an atom of B. An atom of B (2.0 Å from the guest) lies off the sites, 1.58 Å from an atom of B.", "guest's nearest atoms' distances, Å": {"B": [1.99, 1.99, 2.05, 2.06]}, "guest's Bader charge, e": 0.93, "guest's Bader volume, Å³": 8.3, "guest's moment, μB": 0.0, "relaxation volume, Å³": 25.3, "atoms around the guest (x y z from it, Å)": "B 0.02 1.83 -0.79; B 0.02 1.83 0.79; B -1.67 -1.18 0.00; B 1.70 -1.16 0.00; Ta -1.61 0.76 -1.90; Ta -1.61 0.76 1.90; Ta 1.66 0.75 1.89; Ta 1.66 0.75 -1.89; Ta 0.02 -1.98 -1.72; Ta 0.02 -1.98 1.72; B -1.40 2.48 0.00; B 1.44 2.49 0.00; B -3.06 -0.15 0.00; B 3.11 -0.15 0.00; B -1.56 -2.88 0.00; B 1.60 -2.87 0.00; B 0.02 -0.15 -3.35; B 0.02 -0.15 3.35; B -3.00 1.62 0.00; B 3.05 1.62 0.00"}, "the highest saddle, in r²SCAN": {"on a hop in which": "the guest moves 0.99 Å", "guest's nearest atoms' distances, Å": {"B": [1.97, 2.09, 2.21, 2.31, 2.36], "Ta": [2.08, 2.27]}, "guest's Bader charge, e": 0.78, "guest's Bader volume, Å³": 8.2, "guest's moment, μB": 0.0, "relaxation volume, Å³": 23.9, "atoms around the guest (x y z from it, Å)": "B 0.26 -0.68 1.83; Ta -1.99 0.44 -0.41; B 0.27 1.23 1.67; B 0.35 -0.66 -2.08; Ta 2.17 0.30 -0.57; B 0.29 1.15 -1.99; B -1.25 -1.45 1.37; B 1.74 -1.44 1.31; Ta 0.32 -2.55 -0.44; B -1.27 -1.45 -1.92; B -1.30 2.00 1.36; Ta 0.24 2.88 -0.33; B 1.79 2.02 1.36; B -1.33 2.06 -2.03; B 1.89 -1.55 -2.06; B -2.88 -0.61 1.40; Ta -1.32 0.29 3.14; B -2.89 1.19 1.46; B 1.86 2.08 -2.04"}, "path": {"about": "Energies here are r²SCAN's with the quicker settings, over form A, which is the lowest with the final ones. These hops can be repeated without end, and each round advances the guest by 1.55 Å along [1 1 0] on average.", "forms": {"A": {"energy, eV": 0.0, "form": "The guest is on a site of B, 0.15 Å from its centre. Empty or shared site: B (1.6 Å from the guest). An atom of B (2.0 Å from the guest) lies off the sites, 1.58 Å from an atom of B. An atom of B (2.0 Å from the guest) lies off the sites, 1.58 Å from an atom of B."}, "B": {"energy, eV": 1.02, "form": "The guest lies off the sites, 1.27 Å from the nearest."}, "C": {"energy, eV": 1.55, "form": "The guest lies off the sites, 1.07 Å from the nearest. Empty or shared site: Ta (1.1 Å from the guest). An atom of Ta lies off the sites, 2.01 Å from the guest."}}, "hops": [{"from": "B", "to": "C", "in which": "the guest moves 0.99 Å", "top, eV": 1.74}, {"from": "C", "to": "C", "in which": "the guest moves 0.4 Å and an atom of Ta moves 0.37 Å", "top, eV": 1.57}, {"from": "C", "to": "B", "in which": "the guest moves 0.99 Å", "top, eV": 1.74}]}, "notes_on_the_results": {"doubts": ["In r²SCAN this ideal crystal would gain by forming vacancies at any chemical potentials, so a real one probably differs from it, and nothing is given for an equilibrium."]}, "run_times": ["r²SCAN relaxation of the perfect supercell, in our DFT code (192 atoms): 106 s on 16 vCPUs (AMD EPYC).", "r²SCAN single points at the full cutoff, on the fine mesh with a search for lower electronic states, and on the coarse mesh, in our DFT code (192 atoms): 793 s on 16 vCPUs (AMD EPYC).", "single points in PBEsol, RPBE, optB86b-vdW, in our DFT code (192 atoms): 202 s on 8 vCPUs (AMD EPYC).", "relaxations of a reference crystal or molecule in each functional, in our DFT code, 8 runs (1 to 36 atoms): 5 to 49 s each on 8 vCPUs (AMD EPYC).", "a search for forms and paths with the learned potential PET-OMat-S 1.0, which only proposes structures (193 atoms): 1,902 s on 8 vCPUs (Intel Xeon).", "a stretch of the search for the lowest path, which is many r²SCAN relaxations and elastic bands, in our DFT code (193 atoms): 784 s on one H100.", "r²SCAN single points at the full cutoff, on the fine mesh with a search for lower electronic states, and on the coarse mesh, in our DFT code, 6 runs (193 atoms): 33 to 42 s each on one H100.", "single points in PBEsol, RPBE, optB86b-vdW, in our DFT code (193 atoms): 51 s on one H100.", "single points in HSE06, in our DFT code (193 atoms): 66 s on one H100."]}